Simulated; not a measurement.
{"what": "One Ar atom of 50 eV hits bare amorphous Al₂O₃, along the normal, as an ion from a plasma would", "aimed_at": "a point 0.1 Å from the highest atom, which is O", "series": "Other records change one of the energy, the projectile, the angle, the aim and the surface.", "method": "Born–Oppenheimer dynamics on r²SCAN forces from plane-wave PAW DFT in VASP, at a cutoff of 400 eV, with the PAW files Al_GW, O_GW_new, H_GW and Ar_GW, the Γ point, Gaussian smearing of 0.08 eV and no dipole correction. Our script moved the atoms by velocity Verlet, with a varying time step. The slab was relaxed in r²SCAN, to forces of 0.03 eV/Å, and starts at rest, with no thermal or zero-point motion. The Ar arrives as a neutral atom with 50 eV far from the surface, and stands for an ion that has been neutralised on its way in. The atoms at the slab's back are on weak springs, with friction and a mass of at least 16 daltons, so that they take up the shock as a deep solid would. Atoms over 6.0 Å to the side of the first contact have a weaker friction, which takes up what would have spread sideways, unless the projectile has touched them or they're off their sites. Spin-polarised states are tried as atoms come loose. They're also tried every 70 steps while a bond is broken. From 69 fs on, up to 32 more trials come every four steps while a recoil of B, C, N, O, S, Se, Mo or W that has been torn from its bonds has no moment, or has come back with a high spin (when a lower one is tried), and up to 20 of them every ten steps while a bond is broken and there's no spin. A torn recoil counts as loose. If a trial's state is lower, and the atom or group that gains the moment is loose, that gets the difference back as motion, having been pulled back by too high a state. Otherwise the difference is lost. Whatever comes clear of the slab is taken out of the cell, and its energy is corrected for the rest of its way by calculating it and the slab apart. The run ends 60 fs after the last atom had 1 eV or was on its way out, or at a limit of time or steps. It goes on for up to 510 fs after the hardest collision while a halogen, or a projectile heavier than He, is driven in and most of the energy is potential, since it may then rebound. If a bond has changed, an atom other than H is over 2 Å from its place, or the slab has gained or lost an atom, it's then relaxed with its back held, which is a sudden quench. Any fall to another spin state that VASP made by itself, between trials, counts in the total's error.", "surface": "The slab was cut from a glass that the learned potential PET-MAD-S 1.6 quenched from the melt, and that r²SCAN+rVV10 relaxed to zero stress. Its lower part is held, and carries three split water molecules. That potential placed the water, and annealed the slab, and r²SCAN+rVV10 then chose among several forms. This is one patch of 1.1 nm² of one glass, whose sites differ from each other and from other patches'. For this impact it was repeated sideways, to 2 times the area. The cell is Al₇₂O₁₁₄H₁₂, over 222 Å², and 10.1 Å thick. Here only 60 atoms count as its back, and the rest are free.", "known_errors": "This is one trajectory, and no yield or mean. The first collision changes smoothly with the aim and the energy, but what leaves and what damage stays can change wholly with a shift of a few tenths of an Å, as a real surface's vibrations would bring. The surface is undamaged, where one under a plasma is soon disordered. The electrons stay in their ground state, so an ion's neutralisation energy and any heating of the electrons are left out. Along the part of its path that lies no more than 1 Å outside the slab, Lindhard and Scharff's formula puts the projectile's loss to them at 0.9 eV (2% of its energy), which is only a rough guide for so slow an atom, and ignores the slab's gap, which should lessen it. The usual cells' sizes and frictions were tested with the learned potential NEP89 and a ZBL repulsion, on 780 impacts of Ar at 25 to 75 eV on 13 surfaces, against cells of about 800 to 1,500 atoms, which for the amorphous ones were wider but no deeper. The projectile's fate was the same in 97%, and the energy that it kept differed by a mean 0.4% of the impact's. Where either cell lost an atom off its top, both lost as many in about 70%. The counts of broken bonds differed by 28% of their mean. This sort of impact hasn't been checked against measurements.", "depths": "Depths count down from the host's top, which is the highest atom of its own elements in the slab at rest, outside any loose molecule, and are negative above that. Bonds are judged by distance.", "first_atoms_near_the_line_of_flight_in_r²SCAN": [{"atom": "O", "depth_Å": 0.0, "off_the_line_by_Å": 0.1, "bonded_to": "2 Al", "its_shortest_bond_Å": 1.67, "Bader_charge_e": -1.61}, {"atom": "Al", "depth_Å": 0.49, "off_the_line_by_Å": 1.49, "bonded_to": "3 O", "its_shortest_bond_Å": 1.67, "Bader_charge_e": 2.43}, {"atom": "Al", "depth_Å": 0.93, "off_the_line_by_Å": 1.59, "bonded_to": "5 O", "its_shortest_bond_Å": 1.77, "Bader_charge_e": 2.51}, {"atom": "O", "depth_Å": 2.57, "off_the_line_by_Å": 1.07, "bonded_to": "3 Al", "its_shortest_bond_Å": 1.78, "Bader_charge_e": -1.66}], "outcome_in_r²SCAN": "The Ar is reflected, and keeps 2.09 eV (4.2% of its energy). Nothing else leaves within 285 fs. Once relaxed, atoms of the slab that have moved by over 1 Å: 1 Al and 2 O (the deepest began 6.5 Å beneath the host's top). The furthest move is 6.51 Å. Bonds between its remaining atoms that are broken: 7 Al–O. New ones: 9 Al–O (1.76 to 2.20 Å).", "the_trajectory_in_r²SCAN": {"fs": 285, "steps": 158, "the_projectile's_greatest_depth_Å": 1.26, "its_closest_approaches_Å": {"Al": 1.86, "O": 1.33}, "falls_to_a_lower_electronic_state": ["0.71 eV at 61 fs"], "what_came_clear": [{"what": "Ar", "through": "the top", "clear_after_fs": 226, "kinetic_energy_far_away_eV": 2.09, "degrees_from_the_normal": 14, "turned_by_degrees": 166, "cost_of_the_rest_of_its_way_when_taken_out_eV": 0.03}], "greatest_kinetic_energy_of_one_of_the_slab's_atoms_eV": {"Al": {"in_the_trajectory": 2.49, "from_a_head-on_collision_of_two_free_atoms": 48.12}, "O": {"in_the_trajectory": 25.39, "from_a_head-on_collision_of_two_free_atoms": 40.84}}, "where_the_energy_is_at_the_end_eV": {"the_motion_of_all_that_left": 2.09, "the_motion_of_all_that_stayed": 9.75, "potential_energy": 15.16, "taken_up_by_friction": 21.99, "lost_in_changes_of_electronic_state": 0.71, "lost_by_the_total's_error": 0.31}, "some_steps": {"columns": ["fs", "the projectile's depth, Å", "its kinetic energy, eV", "its nearest atom, Å", "the slab's kinetic energy, eV", "the potential energy, eV"], "rows": [[0.8, -3.32, 50.01, "O 3.32", 0.0, -0.01], [5.0, -2.67, 49.83, "O 2.67", 0.0, 0.18], [9.2, -2.02, 47.88, "O 2.04", 0.04, 2.07], [13.5, -1.41, 37.66, "O 1.51", 1.64, 10.73], [18.1, -0.85, 20.67, "O 1.33", 11.66, 17.71], [19.2, -0.75, 17.25, "O 1.36", 15.31, 17.47], [29.4, -0.11, 4.4, "Al 1.90", 29.26, 16.34], [44.3, 0.47, 2.74, "Al 2.35", 28.51, 18.73], [100.2, 1.17, 0.7, "Al 2.38", 15.14, 27.5], [150.6, 0.02, 1.99, "O 2.62", 12.92, 21.8], [170.2, -0.6, 2.19, "O 2.98", 13.2, 19.62], [211.3, -1.9, 2.14, "O 3.84", 12.18, 17.33], [253.6, null, null, null, 10.14, 16.73]]}}, "the_hardest_collision": {"about": "The step with the greatest force on the projectile, before anything had left. Its potential energy counts from the slab at rest and the projectile far away, and is a single point in each method on r²SCAN's structures.", "fs": 18.1, "depth_Å": -0.85, "nearest_atom": "O", "distance_Å": 1.33, "r²SCAN_force_eV_per_Å": 34.8, "the_projectile's_kinetic_energy_eV": 20.67, "potential_energy_eV": {"r²SCAN": 17.71, "r²SCAN+rVV10": 17.54, "PBEsol": 16.64, "RPBE": 18.02}, "the_methods'_spread": "1.38 eV, which is 3% of the impact's energy"}, "afterwards": {"about": "The slab was relaxed in r²SCAN to forces of 0.07 eV/Å, which can leave a few tenths of an eV of strain. The lasting energy is that of this slab, and of each atom or group that was taken out, relaxed and at rest, over the untouched slab's and the free projectile's. The other methods' are single points on r²SCAN's structures.", "lasting_energy_eV (negative is downhill)": {"r²SCAN": 4.85, "r²SCAN+rVV10": 4.79, "PBEsol": 4.46, "RPBE": 4.85}, "methods_on_its_sign": "they agree", "starting_places_with_no_like_atom_within_1_Å": "1 Al and 2 O", "the_furthest_moves_of_over_1_Å": ["O from -0.10 -0.02 0.00 to -2.69 1.68 -5.72", "O from -2.51 0.75 -6.51 to -2.14 -0.48 -6.47", "Al from 1.49 0.15 -0.49 to 1.52 -0.01 -1.56"]}, "starting_structure": {"about": "36 atoms at and beneath the first contact, relaxed in r²SCAN. All places are in Cartesian Å, with x and y from the aim, and z from the host's top. The line of flight crosses x = y = 0 at z = 0.01.", "cell": [[10.29, 10.699, 0.0], [-10.437, 10.699, 0.0], [0.0, 0.0, 24.1]], "r²SCAN_gap_on_these_k-points_eV": 4.3, "atoms": ["O -0.10 -0.02 0.00", "Al 1.49 0.15 -0.49", "O 2.69 1.31 -0.54", "O -0.17 -2.60 -0.64", "O -0.27 4.82 -0.84", "Al -1.15 -1.11 -0.93", "Al -0.13 -4.22 -1.16", "O -2.77 -2.18 -1.18", "O 5.03 -0.13 -1.19", "O -2.42 0.24 -1.22", "O 2.20 -1.27 -1.27", "Al 4.21 1.54 -1.30", "O -2.58 3.04 -1.46", "Al 3.89 -1.45 -1.69", "Al -3.74 -0.78 -1.72", "O 1.50 -3.97 -1.85", "Al -1.07 3.80 -1.92", "Al 1.02 -2.23 -2.18", "Al -1.96 1.52 -2.23", "Al -2.94 -3.57 -2.24", "O -0.31 2.23 -2.26", "O 2.28 3.48 -2.51", "O -0.32 -1.02 -2.57", "O -1.27 -4.05 -2.64", "O 4.06 1.70 -3.13", "Al 1.22 2.22 -3.15", "O -3.66 -0.88 -3.44", "O 3.96 -1.19 -3.46", "O 1.62 0.53 -3.51", "O -2.58 1.57 -3.90", "Al 3.34 0.36 -4.00", "O 1.30 -2.23 -4.08", "Al 0.09 -0.81 -4.30", "O 1.11 2.77 -4.83", "O -1.58 -1.30 -4.96", "O 0.16 0.27 -5.71"]}, "run_times": ["r²SCAN relaxation in VASP (198 atoms): 1,789 s on 32 vCPUs (AMD EPYC).", "single points of a free atom or molecule in VASP, in several spin states (r²SCAN) (1 atoms): 32 s on 16 vCPUs (AMD EPYC).", "a leg of a r²SCAN trajectory in VASP, 6 runs (199 atoms): 4,072 to 7,788 s each on 32 vCPUs (AMD EPYC).", "r²SCAN relaxation in VASP, after an impact (198 atoms): 6,011 s on 32 vCPUs (AMD EPYC).", "single points in VASP (r²SCAN, r²SCAN+rVV10, PBEsol, RPBE), 3 runs (198 to 199 atoms): 459 to 621 s each on 32 vCPUs (AMD EPYC).", "single points of a free atom or molecule in VASP, in several spin states (r²SCAN, r²SCAN+rVV10, PBEsol, RPBE) (1 atoms): 54 s on 16 vCPUs (AMD EPYC).", "r²SCAN single point in VASP, with Bader's charges by critic2 (198 atoms): 412 s on 32 vCPUs (AMD EPYC)."]}